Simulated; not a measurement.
{"property": "ideal shear strength", "host": "CoSi", "host_structure": "B20", "load": "shear on (0 0 1) along [0 1 0]", "series": ["Ideal strengths of B20 CoSi", "The ideal strength of B20 crystals in shear on (0 0 1) along [0 1 0]"], "definition": "The crystal's (0 0 1) planes, whose normal is z, are sheared evenly towards [0 1 0], which is x, with its atoms and the other five stresses relaxed. The ideal strength is the first peak of the true stress against the engineering strain, along a path that keeps the cell's periodicity and the symmetry that the load leaves. It is an upper bound for a crystal with no defects, and real ones usually fail far below it.", "method": "r²SCAN, PBEsol and RPBE each relaxed the crystal and followed its own path, in VASP 6.6.1 (a patched build), in a cell of 8 atoms with 1,024 k-points and Methfessel–Paxton smearing of 0.2 eV. All values are from plane waves to 600 eV and the PAW datasets Co_sv_GW and Si. Stresses were corrected for the basis's Pulay stress. An optimiser of ours relaxed whatever the load's symmetry leaves free, until what was left should change the stress by about 1% or 0.02 GPa, though a point, even the peak, can be some 6% high where the crystal is about to give way. The highest point was then nudged, within that symmetry, and relaxed again more tightly. A fall of under 2% or 0.12 GPa isn't counted as a peak. The peak is the highest calculated point, so its strain can be off by half a step, and its stress can be about 2% low. The runs had no spin, and at the highest stress a start from parallel moments found no lower state. r²SCAN's path was tested near its highest stress, and further back if it was unstable there. The test took the phonons by finite displacements (Phonopy), at Γ alone, and long waves in every direction from the elastic constants under that stress. It misses instabilities at other wavevectors, and any that has healed by that strain. Wavevectors are in the conventional cell's reciprocal vectors. There is no spin–orbit coupling, zero-point motion or temperature.", "known_errors": "On the cases calculated so far, the main method missed its check against published measurements, most of them taken from abstracts or at second hand: a crystal's lowest limit in shear differed from the stress at an indenter's first pop-in by 38% (1.9 GPa) at the median of 22 crystals, and was the higher in 12, and the order was right in 83% of the pairs whose measurements differ by over 30%. In a sample of cases, a finer k-mesh with less smearing moved most peaks by under 1%, but several metals' by up to 7%. Where a curve pauses, the mesh can also decide whether that pause counts as the first peak, and so change the value severalfold. Single points in a second code, our DFT code, on the same structures gave most peak stresses within 2%, and all over 1 GPa within 6%. A metal's first slope is less certain than its peak. ", "peak_stress_GPa": {"r2SCAN": 16.8, "PBEsol": 16.0, "RPBE": 14.3}, "agreement": "The methods span 2.5 GPa, or 16% of their mean size.", "strain_at_the_peak_percent": {"r2SCAN": 16.4, "PBEsol": 16.6, "RPBE": 16.7}, "how_the_path_ends": {"r2SCAN, PBEsol and RPBE": "The stress passes through a smooth peak."}, "earlier_instability": "In r²SCAN no tested phonon or long wave is clearly unstable at a strain of 15.8%, where the stress is 100% of its highest.", "peak_stress_over_modulus_under_this_load_r2SCAN": 0.124, "unstrained_crystal": {"space_group": "P2_13 (198)", "conventional_cell_to_which_the_indices_refer": {"r2SCAN": {"a_ang": 4.38}, "PBEsol": {"a_ang": 4.388}, "RPBE": {"a_ang": 4.455}}, "modulus_under_this_load_from_the_elastic_constants_r2SCAN_GPa": 136, "the_same_from_a_parabola_through_the_path's_first_three_points_r2SCAN_GPa": 136, "structure_r2SCAN": {"cell_ang": [[0.0, -4.38, 0.0], [4.38, 0.0, 0.0], [0.0, 0.0, 4.38]], "atoms_ang": ["Co 0.638 -0.638 0.638", "Co 3.742 -1.552 2.829", "Co 2.829 -3.742 1.552", "Co 1.552 -2.829 3.742", "Si 3.695 -3.695 3.695", "Si 0.685 -2.875 1.505", "Si 1.505 -0.685 2.875", "Si 2.875 -1.505 0.685"]}}, "path_r2SCAN": {"columns": ["strain_percent", "stress_GPa", "energy_meV_per_atom", "volume_change_percent", "strain_along_z_percent", "the_Co–Co_bond_that_stretches_most_ang"], "rows": ["0.0 | 0.0 | 0.0 | 0.0 | 0.0 | 2.695", "1.4 | 1.9 | 0.8 | 0.0 | 0.0 | 2.714", "3.5 | 4.7 | 5.3 | 0.1 | 0.1 | 2.746", "7.0 | 9.13 | 21.3 | 0.2 | 0.4 | 2.805", "10.5 | 13.0 | 46.7 | 0.5 | 0.9 | 2.875", "14.0 | 15.9 | 79.9 | 0.9 | 1.6 | 2.96", "15.8 | 16.7 | 98.6 | 1.1 | 2.0 | 3.014", "16.4 | 16.8 | 105.8 | 1.1 | 2.2 | 3.04", "17.5 | 16.6 | 117.7 | 1.3 | 2.5 | 3.083", "21.0 | 12.5 | 152.5 | 1.5 | 3.7 | 3.263"]}, "tests_of_stability_r2SCAN": {"columns": ["strain_percent", "lowest_phonon", "stiffness_of_the_softest_long_wave_GPa"], "rows": ["15.8 | 4.37 THz at Γ | 26.2"]}, "path_PBEsol_strain_percent_and_stress_GPa": "0.0 0.0; 1.4 1.82; 3.5 4.51; 7.0 8.77; 10.5 12.4; 14.0 15.2; 15.8 15.9; 16.6 16.0; 17.5 15.8; 21.0 10.9", "path_RPBE_strain_percent_and_stress_GPa": "0.0 0.0; 1.4 1.61; 3.5 4.02; 7.0 7.81; 10.5 11.1; 14.0 13.6; 15.8 14.2; 16.7 14.3; 17.5 14.2; 18.4 13.7; 19.2 13.0; 21.0 10.3", "at_the_highest_stress_r2SCAN": {"space_group": "P2_1 (4)", "stresses_xx_yy_zz_yz_xz_xy_GPa_tension_positive": [-0.03, 0.0, -0.01, 0.0, 16.8, 0.0], "bonds_in_the_cell_with_their_lengths_unstrained_and_here_ang": ["2 Co–Co: 2.69 to 3.04", "2 Si–Si: 2.71 to 3.00", "2 Co–Si: 2.29 to 2.49", "2 Co–Si: 2.31 to 2.44", "2 Co–Si: 2.40 to 2.50", "2 Co–Co: 2.69 to 2.80", "2 Si–Si: 2.71 to 2.82", "14 more sets", "2 Co–Si: 2.29 to 2.22", "2 Si–Si: 2.71 to 2.57", "4 Co–Co: 2.69 to 2.55"], "structure": {"cell_ang": [[0.0, -4.348, 0.0], [4.368, 0.0, 0.0], [0.719, 0.0, 4.476]], "atoms_ang": ["Co 0.790 -0.610 0.707", "Co 4.145 -1.534 2.861", "Co 3.126 -3.708 1.615", "Co 2.113 -2.784 3.769", "Si 4.260 -3.698 3.776", "Si 0.986 -2.854 1.542", "Si 1.917 -0.680 2.934", "Si 3.011 -1.524 0.699"]}}, "run_times": ["r²SCAN relaxation of the crystal, in VASP (8 atoms): 1,142 s on 32 vCPUs (AMD EPYC).", "r²SCAN relaxations along the path, in VASP, 3 runs (8 atoms): 547 to 1,438 s each on 32 vCPUs (AMD EPYC, Intel Xeon).", "r²SCAN single point at the peak, and a trial of moments, in VASP (8 atoms): 698 s on 32 vCPUs (AMD EPYC).", "r²SCAN phonons and stiffness of the unstrained crystal, in VASP (32 atoms): 4,836 s on 32 vCPUs (AMD EPYC).", "r²SCAN phonons and stiffness of the strained crystal, in VASP (8 atoms): 6,318 s on 32 vCPUs (AMD EPYC).", "PBEsol relaxation of the crystal, in VASP (8 atoms): 95 s on 32 vCPUs (AMD EPYC).", "PBEsol relaxations along the path, in VASP, 2 runs (8 atoms): 371 to 1,390 s each on 32 vCPUs (AMD EPYC).", "RPBE relaxation of the crystal, in VASP (8 atoms): 142 s on 32 vCPUs (Intel Xeon).", "RPBE relaxations along the path, in VASP, 2 runs (8 atoms): 944 to 1,314 s each on 32 vCPUs (AMD EPYC)."]}